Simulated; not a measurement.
{"series": "Local modes of B_Si–Si_Hf in hafnon, HfSiO₄, by charge", "what_changes": "the charge", "about": "These values are gathered from the members' own records, and the series may have further members that aren't given here. A pair of members is compared in the methods that have both. The methods disagree on it if two put it in opposite orders, each by more than any stated margin, and it's otherwise too close to tell if one is within that margin. Signs are counted likewise. A percentage is null where the mean size is within the margin. Agreement between methods doesn't show that they're right.", "quantities": [{"quantity": "the harmonic wavenumber of the highest local vibrational mode of the defect's light atoms and their neighbours, in cm⁻¹", "methods_and_checks": ["Plane-wave PAW DFT in VASP, by finite displacements, in cells of 64 to 224 sites. Each method relaxes the defect itself, on one fixed lattice. A mode counts as local only outside the host's phonon bands, so a defect with none may still vibrate faster than one whose mode lies in a gap between them. Another method's value is for the mode that is highest in r²SCAN, though it may not be that method's own highest. It's r²SCAN's value times their ratio, which may be from a smaller cell or fewer k-points. A small v is a vacancy. For modes of heavier atoms, r²SCAN passed a check against 45 measured lines in semiconductors, with none in an oxide. It found no mode for one. Its harmonic values of the rest were 2.0% off on average and 9% at worst, and its changes between defects in one host were 8% off, with the right sign in 269 of the 270 that were over 3%. HSE06 was about 2% off, and PBEsol and RPBE 3 to 4% too low."], "members": [{"member": "-2", "note": "In r²SCAN it lies in the gap between the host's phonon bands, from 681 to 877 cm⁻¹. The light atom with the largest share is B (36%), which is nearest to O at 1.45 Å and O at 1.46 Å.", "r²SCAN": 814.0, "HSE06": 828.0, "PBEsol": 813.0, "RPBE": 826.0}, {"member": "-1", "note": "In r²SCAN it lies in the gap between the host's phonon bands, from 681 to 877 cm⁻¹. It's mostly a motion of the atoms about the light ones.", "r²SCAN": 846.0, "HSE06": 862.0, "PBEsol": 816.0, "RPBE": 819.0}], "agreement": {"margin": 10.0, "all methods": {"on_each_member's_sign": {"agree": 2, "disagree": 0}, "on_each_pair's_order": {"agree": 0, "disagree": 0, "too_close_to_tell": 1}}, "HSE06 against r²SCAN": {"on_each_member's_sign": {"agree": 2, "disagree": 0}, "on_each_pair's_order": {"agree": 1, "disagree": 0}, "mean_difference": 15.0, "mean_absolute_difference_as_percent_of_the_mean_size": 1.8, "mean_absolute_difference_in_changes_between_members_as_percent_of_their_mean_size": 6.2}, "PBEsol against r²SCAN": {"on_each_member's_sign": {"agree": 2, "disagree": 0}, "on_each_pair's_order": {"agree": 0, "disagree": 0, "too_close_to_tell": 1}, "mean_difference": -15.5, "mean_absolute_difference_as_percent_of_the_mean_size": 1.9, "mean_absolute_difference_in_changes_between_members_as_percent_of_their_mean_size": 90.6}, "RPBE against r²SCAN": {"on_each_member's_sign": {"agree": 2, "disagree": 0}, "on_each_pair's_order": {"agree": 0, "disagree": 0, "too_close_to_tell": 1}, "mean_difference": -7.5, "mean_absolute_difference_as_percent_of_the_mean_size": 2.3, "mean_absolute_difference_in_changes_between_members_as_percent_of_their_mean_size": 121.9}}}]}